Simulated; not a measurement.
{"material": "P-3m1 SbTe(0001) on C2/c Bi₂Se₃O₁₀(11-1)", "family": "junctions of semiconductors and insulators", "design": {"substrate": "Bi2Se3O10", "film": "SbTe", "fit": 1}, "method": "Our DFT code. r²SCAN+rVV10 with PAW at 480 eV and a dipole correction, on two stoichiometric slabs that meet at one interface, in vacuum. A metal's slab is about 12 Å thick, and another's about 18 to 22 Å, or less in the densest crystals. The learned potential PET-MAD, with D3, thins the strained film, relaxes each slab's far face, and searches the placings of a few stored endings. It moves a magnetic metal, and some other magnets, only as a whole, and those thin as a usual metal does. For up to three pairs of endings, DFT then relaxes up to 6 Å on each side of the interface, with the rest of the film rigid, and the same atoms of each slab alone. The values are those of the pair with the highest work of separation less the cost of its two cuts, which is the potential's less what the bare slabs gain in DFT. Band edges are the unstrained bulk crystals' in HSE06, plus spin–orbit shifts from r²SCAN in VASP where an element is as heavy as Cu (in a magnet, only with Se, Br, Te or I). They are lined up by the atoms' potentials in each slab's middle, and followed to the interface along any field there. Where a metal's carriers enter r²SCAN's own bands, they are read just behind the relaxed atoms. The crystals were relaxed once beforehand in VASP's r²SCAN+rVV10, and PET-MAD ranked their faces.", "check_against_measurements": {"summary": "The valence offsets were compared with published measurements on 103 pairs, whatever face was measured, and the conduction offsets on 40, many of them derived from measured gaps. They were 0.91 and 0.93 eV off (root mean square). Half of the valence offsets were within 0.38 eV, but 19 missed by over 1 eV, and the worst by 3.9 eV. Sorted afterwards, those with a face that is said to be made neutral by a partly filled plane, or with a warning of a field, did no better than predicting no change, and those with a gap of over 6 eV were about 1.2 eV off. The work and the dipole are unchecked. About a fifth of the library was added after this comparison: most of its magnets, ordered alloys and semimetals, every crystal of over 24 atoms, and those with Pr, Nd or a noble gas.", "properties": {"valence offset": {"bar": "missed, with a mean error in a change of 0.92 eV, against a bar of 0.35 and 1.76 for predicting no change", "least_change_taken_as_resolved": "0.95 eV"}, "conduction offset": {"bar": "missed, with a mean error in a change of 0.70 eV, against a bar of 0.35 and 1.42 for predicting no change", "least_change_taken_as_resolved": "0.95 eV"}}}, "known_limit": "Our DFT code often warns that a k-mesh, which is shifted off Γ, lacks the crystal's symmetry. For 107 bulk crystals with that warning, the HSE06 gaps were within 0.1 eV of VASP's. Its effect on the slabs is untested.", "no_result": "The band edges of bulk SbTe couldn't be calculated, so no DFT was run on the interface. The electrons did not reach self-consistency.", "run_times": ["structure search with the learned potential PET-MAD and D3 (360 atoms): 1,652 s on 16 vCPUs (AMD EPYC).", "r²SCAN+rVV10 potentials and edges of a bulk crystal in our DFT code, 2 runs (12 to 30 atoms): 6 to 12 s each on 16 vCPUs (AMD EPYC).", "HSE06 band edges of a bulk crystal in our DFT code (30 atoms): 10 s on 60 vCPUs (AMD EPYC).", "HSE06 band edges of a bulk crystal in our DFT code (12 atoms): 38 s on 16 vCPUs (AMD EPYC)."]}